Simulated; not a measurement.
{"formula": "Sr4Pd4Sn3", "space_group": "C2/c", "property": "orbital make-up of the electronic states", "method": {"name": "r²SCAN, with Löwdin's projections of the states", "program": "our DFT code", "known_error": "In our tests on 61 crystals, our DFT code and VASP agreed within 0.05 eV on a centre and 1 point on a share nine times in ten, but another choice of orbitals often changes a share by 10 to 60% of itself, and typically moves a centre by 0.1 eV, or by 0.3 for an early metal's d and 0.7 for a metal's p."}, "notes": ["Our DFT code projects the states on free atoms' orbitals, made orthogonal by Löwdin's method, and our own script averages over energy, so counts and shares are approximate.", "A shell's centre is the mean energy of the middle 80% of its filled states, over all its element's atoms, and its marks are the means around their 10% and 90% points. Its count includes its share of the bonds, so a formally empty shell has one too.", "Energies are from the Fermi level, and states are counted down to −12 eV, or −17 for Sn 5s and Sn 5p. A shell may have gaps between its marks, so its centre is a mean and needn't be a level. Weight in a distant band can pull a mark far out, and the centre too.", "Densities of states are of both spins, and are converged to about 5%, except beside narrow peaks and in dips. Those at the Fermi level are averaged over about 0.1 eV, so beside a steep edge they take in its tail.", "The rest of the states lies in shells that aren't named, such as most elements' outer s, or in no orbital, as between the atoms. Most metals' empty p shells aren't projected on, so their neighbours' counts and shares take in part of that weight.", "The empty d shell of Sr is projected on for the shares, and not for the counts.", "The d shell of Sr is wide enough to take in part of the neighbours' states, so its weight at the Fermi level can be too high.", "These states are calculated without spin–orbit coupling, which would split Sn 5p."], "values": {"filled_shells": {"Pd 4d": {"electrons_per_atom": 9.5, "centre_eV": -2.98, "lower_mark_eV": -3.9, "upper_mark_eV": -2.1}, "Sn 5s": {"electrons_per_atom": 1.6, "centre_eV": -7.46, "lower_mark_eV": -8.3, "upper_mark_eV": -3.0}, "Sn 5p": {"electrons_per_atom": 3.4, "centre_eV": -2.21, "lower_mark_eV": -4.1, "upper_mark_eV": -0.4}}, "states_at_the_fermi_level_per_eV_per_atom": 0.42, "mean_states_per_eV_per_atom_in_ranges_from_the_fermi_level": {"−1.5 to 0 eV": 0.48, "−0.3 to 0 eV": 0.4, "0 to 0.3 eV": 0.39, "0 to 1.5 eV": 0.43}, "shares_at_the_fermi_level_percent": {"Sn 5p": 41, "Sr 4d": 27, "Pd 4d": 19, "Sn 5s": 2, "the rest": 10}, "states_at_the_fermi_level_per_eV_per_atom_of_its_element": {"Sr 4d": 0.32, "Pd 4d": 0.22, "Sn 5s": 0.028, "Sn 5p": 0.64}}, "structure": {"cell": {"a": 22.812, "b": 6.285, "c": 8.569, "beta": 112.56}, "sites": [["Sr", "8f", 0.0655, 0.1485, 0.4602], ["Sr", "8f", 0.1713, 0.3851, 0.9276], ["Pd", "8f", 0.0622, 0.3703, 0.1002], ["Pd", "8f", 0.2195, 0.1452, 0.6076], ["Sn", "4e", 0, 0.6358, 0.25], ["Sn", "8f", 0.1727, 0.1255, 0.2691]], "relaxed_in": "r²SCAN", "starting_structure": "a guess, made by putting other elements into another crystal's structure, and relaxing or resizing it with learned potentials"}, "ground_state": {"method": "r²SCAN", "program": "our DFT code", "energy_above_hull_meV_per_atom": 0, "magnetic_order": "none"}, "notes_on_the_results": {"notes": ["Within 1.5 eV of the Fermi level the density of states, per eV and atom and averaged over about 0.1 eV, is highest (0.86) at the upper end of that range. Within 1.5 eV of the Fermi level it is lowest (0.31) at +0.45 eV."]}, "run_times": {"this_property": ["Our DFT code, r²SCAN single point with density of states, 2 runs (22 atoms, 180 k-points, 1,089-point k-mesh for the density of states): 4.4 to 5.1 min each on 16 vCPUs (AMD EPYC).", "Of these, the runs added for the analysis of the shells (methods run: r²SCAN) used 82 vCPU-minutes.", "Of these, the runs added for the analysis of the Fermi level (methods run: r²SCAN) used 70 vCPU-minutes.", "A calculation may also rest on runs that weren't added for it."]}}